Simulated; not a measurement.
{"formula": "LiAgF5", "space_group": "I-4", "property": "magnetic ground state among collinear orders", "method": {"name": "r²SCAN", "program": "dft", "known_error": "On oxides and halides that come out as metals without a U in our tests, it told rightly whether a magnet has a net moment or is an antiferromagnet in 25 of 44, and gave moments to 32 of 38 that have no magnetic order. Its competing phases and elements may have used any of our builds. Put on one zero, their energies agreed within 0.13 meV per atom in nine of ten, but about one magnetic run in fifty ended in another state."}, "caution": "Some of these results are doubtful; see the notes after them.", "structure": {"cell": {"a": 6.558, "c": 4.134}, "sites": [["Li", "2a", 0, 0, 0], ["Ag", "2c", 0, 0.5, 0.25], ["F", "2d", 0, 0.5, 0.75], ["F", "8g", 0.0843, 0.221, 0.2557]], "relaxed_in": "r²SCAN", "starting_structure": "a guess, made by putting other elements into another crystal's structure, and relaxing or resizing it with learned potentials"}, "values": {"magnetic_order": "none", "kind_of_order_is_decided_in_this_method": true, "net_moment_μB_per_formula_unit": 0.0}, "ground_state": {"method": "r²SCAN", "program": "dft", "energy_above_hull_meV_per_atom": 7}, "notes_on_the_results": {"notes": ["The crystal's relaxation began in space group P1 with 7 atoms in the primitive cell, and ended within 0.03 Å of the higher symmetry of space group I-4.", "Learned potentials relaxed some other structures of this formula and put them higher, and DFT didn't calculate them, so one may still be lower.", "No lower state came from starting with parallel or opposed spins.", "By the formula's charges, there are holes on its Ag or its anions, which r²SCAN may spread too far. So the real crystal may have moments or a gap, as most other salts with such holes do in our calculations."]}}